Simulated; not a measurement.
{"material": "Im-3m Mo(110) on F-43m ErAuSn(110)", "family": "metals on semiconductors and insulators", "design": {"substrate": "ErAuSn", "film": "Mo", "fit": 1}, "method": "One abrupt interface between two stoichiometric slabs in vacuum, at 0 K, with the film strained to the substrate. Indices are on the axes of each space group's standard setting. Each crystal was relaxed beforehand in r²SCAN+rVV10 in VASP. The learned potential PET-MAD ranked its faces and endings, and with D3 chose the arrangement, and but for magnetic metals and some other magnets set the film's thinning and inner displacements and each slab's far face, which DFT holds as they are. r²SCAN+rVV10 in our DFT code (PAW, 480 eV, dipole correction) relaxed up to 6 Å on each side of the interface, and the same atoms of each slab alone, for up to three pairs of endings. The values are those of the pair with the highest work of separation less the cost of its two cuts, which is the potential's less what the bare slabs gain in DFT. Band edges are those of the unstrained bulk crystals in HSE06, plus any spin–orbit shift from r²SCAN in VASP, lined up by the atoms' potentials in each slab's middle, and followed to the interface along any field there.", "check_against_measurements": {"summary": "The barriers were compared with published measurements on 249 pairs, whatever face was measured and with a pair's two barriers related by its measured gap, and were 0.45 eV off for electrons and 0.53 for holes (root mean square), with the largest misses on wide gaps. Their differences between two substrates under one metal beat predicting none, though for electrons only narrowly without the gaps of over 5 eV, but those between two metals on one substrate didn't: they were 0.44 eV off against 0.38, though 70% of those measured at 0.2 eV or more had the right sign. The works were compared with those of 62 pairs, mostly from liquid drops on ceramics or glass and then raised by 28% (the median by which the solid metals' calculated surface energies exceed their liquids' measured surface tensions), and were 0.76 J/m² too high on average, most of all on nitrides, SiC and diamond, and their differences were worse than predicting none (1.04 against 0.54 J/m²). The dipole is unchecked. Where two metals' barriers were calculated to differ by 0.65 eV or more, the measured difference was typically a third of that, so a ranking of metals is the calculation's, and may not hold in real contacts. The 25 electron barriers that were calculated at 0.6 eV or less, with 1.5 eV or more for holes, were 0.5 eV too low on average. About a fifth of the library was added after this comparison: most of its magnets, ordered alloys and semimetals, every crystal of over 24 atoms, and those with Pr, Nd or a noble gas. Eleven electron barriers with those metals, seven of them Cr's, were then 0.77 eV off, or 0.43 without Cr on BN, which was 2.2 eV too low. Three more were stopped unfinished.", "properties": {"electron barrier": {"bar": "missed, with an error in a change of substrate of 0.63 eV, against a bar of 0.40 and 1.31 for predicting no change", "least_change_taken_as_resolved": "0.65 eV"}, "hole barrier": {"bar": "missed, with an error in a change of substrate of 0.80 eV, against a bar of 0.40 and 1.71 for predicting no change", "least_change_taken_as_resolved": "0.8 eV"}}, "failed": {"a barrier's change between two metals on one substrate": "an error of 0.44 eV, against a bar of 0.40 and 0.38 for predicting no change", "work of separation": "an error in a change of 1.04 J/m², against a bar of 0.45 and 0.54 for predicting no change"}}, "warnings": ["The 4f electrons of Er are held in the core, as for a trivalent atom, by pslibrary's PAW files with an added f projector that was set by agreement with VASP.", "Nothing tests how far the two crystals would react in time, or whether this interface could be grown. Other faces, endings or oxygen contents can give very different values."], "caution": "Some of these results are doubtful; see the notes after them.", "substrate": {"formula": "ErAuSn", "space_group": "F-43m", "lattice_lengths_A": [6.618, 6.618, 6.618], "face": "(110)", "cells_in_the_ending": 1, "outer_planes_before_relaxing": "ErAuSn, ErAuSn at 2.3 Å", "on_the_relaxed_bare_face": "each element's outermost atom lies at a depth of 0.0 Å for Sn, 0.2 Å for Er and 0.3 Å for Au", "hse06_gap_eV": 0.03, "r2scan_rvv10_gap_without_spin_orbit_coupling_eV": 0.1, "spin_orbit_coupling_included": true, "bare_ionisation_energy_eV": 3.95, "bare_electron_affinity_eV": 3.92}, "film": {"formula": "Mo", "space_group": "Im-3m", "lattice_lengths_A": [3.149, 3.149, 3.149], "face": "(110)", "cells_in_the_ending": 1, "outer_planes_before_relaxing": "Mo, Mo at 2.2 Å", "note": "The lattice lengths are the unstrained crystal's, and the bare levels the strained film's.", "bare_work_function_eV": 4.73}, "fit": "9 cells of Mo(110) on 2 of ErAuSn(110), with [1-1-1] along [1-1-2], in 61.9 Å² and 114 atoms; the film is strained by −0.9% and −0.9% in the plane and +0.7% along its normal", "values": {"electron_barrier_eV": 0.11, "hole_barrier_eV": -0.09, "work_of_separation_J_per_m2": 3.18, "shortest_distance_across_A": 2.74, "interface_dipole_eV": 0.7}, "standard_errors": {"electron_barrier_eV": 0.2, "hole_barrier_eV": 0.2, "interface_dipole_eV": 0.2}, "definitions": {"electron_barrier_eV": "The substrate's conduction edge less the Fermi level.", "hole_barrier_eV": "The Fermi level less the substrate's valence edge.", "work_of_separation_J_per_m2": "The energy to part the interface into two relaxed slabs, with the film still strained.", "shortest_distance_across_A": "The shortest distance between an atom of the substrate and one of the film.", "interface_dipole_eV": "How far joining raises the film's levels against the substrate's, from where a common vacuum level puts them.", "standard_errors": "Rough allowances for tied endings, a field in a slab, charge in r²SCAN's bands or a semimetal's gap on the k-mesh. They aren't statistical, and leave out the method's own error."}, "search": ["the learned potential PET-MAD, with D3's dispersion, relaxed 32 placings, and has a work of separation of 3.15 J/m² for this one", "ErAuSn ends, before relaxing and in one cell of its face, in ErAuSn, ErAuSn at 2.3 Å", "the potential has no spin, and was given Y in place of Er"], "other_endings": [], "bonding": "shortest distance across 2.74 Å (Mo–Sn, the film's atom first); contacts within 1.17 times their covalent radii and 0.7 Å of both atoms' shortest: Mo–Sn 9.7 per nm² at 2.74–3.38 Å, Mo–Au 9.7 per nm² at 2.78–3.11 Å, Mo–Er 9.7 per nm² at 2.87–3.38 Å", "structure": {"cell_A": [[4.679, 6.618, 0.0], [-4.679, 6.618, 0.0], [0.0, 0.0, 48.0]], "symbols": "Er Au Sn Er Au Sn Er Au Sn Er Au Sn Er Au Sn Er Au Sn Er Au Sn Er Au Sn Er Au Sn Er Au Sn Er Au Sn Er Au Sn Er Au Sn Er Au Sn Er Au Sn Er Au Sn Er Au Sn Er Au Sn Er Au Sn Er Au Sn Mo Mo Mo Mo Mo Mo Mo Mo Mo Mo Mo Mo Mo Mo Mo Mo Mo Mo Mo Mo Mo Mo Mo Mo Mo Mo Mo Mo Mo Mo Mo Mo Mo Mo Mo Mo Mo Mo Mo Mo Mo Mo Mo Mo Mo Mo Mo Mo Mo Mo Mo Mo Mo Mo", "substrate_atoms": 60, "positions_from_the_learned_potential_A": [[2.34, 3.33, 6.73], [-0.0, 1.53, 6.7], [-2.34, 6.57, 6.52], [0.0, 0.03, 9.06], [2.34, 4.99, 9.09], [-0.0, 3.33, 9.06], [2.34, 3.31, 11.46], [-0.0, 1.65, 11.46], [-2.34, 6.62, 11.46], [-4.68, 6.62, 13.79], [2.34, 4.96, 13.79], [0.0, 3.31, 13.79], [-2.34, 9.93, 16.13], [0.0, 1.65, 16.13], [-2.34, 6.62, 16.13], [-4.68, 6.62, 18.47], [2.34, 4.96, 18.47], [0.0, 3.31, 18.47], [2.34, 3.31, 20.81], [0.0, 1.65, 20.81], [-2.34, 6.62, 20.81], [-4.68, 6.62, 23.15], [2.34, 4.96, 23.15], [0.0, 3.31, 23.15], [2.33, 3.34, 25.56], [0.0, 1.64, 25.49], [-2.29, 6.6, 25.53], [0.06, 13.12, 27.79], [2.16, 4.99, 27.99], [0.02, 3.01, 27.97], [-2.34, 3.33, 6.73], [-0.0, 8.14, 6.7], [2.34, 6.57, 6.52], [0.0, 6.65, 9.06], [-2.34, 4.99, 9.09], [-0.0, 9.95, 9.06], [2.34, 9.93, 11.46], [-0.0, 8.27, 11.46], [2.34, 6.62, 11.46], [0.0, 6.62, 13.79], [-2.34, 4.96, 13.79], [0.0, 9.93, 13.79], [2.34, 9.93, 16.13], [0.0, 8.27, 16.13], [2.34, 6.62, 16.13], [0.0, 6.62, 18.47], [-2.34, 4.96, 18.47], [0.0, 9.93, 18.47], [2.34, 9.93, 20.81], [0.0, 8.27, 20.81], [2.34, 6.62, 20.81], [-0.0, 6.62, 23.15], [-2.34, 4.96, 23.15], [0.0, 9.93, 23.15], [-2.33, 3.33, 25.55], [0.0, 8.33, 25.48], [2.3, 6.6, 25.56], [-0.02, 6.88, 27.92], [-2.13, 4.94, 27.95], [-0.06, 10.05, 28.0], [2.9, 6.85, 41.48], [3.43, 5.37, 39.33], [2.9, 6.85, 37.09], [3.42, 5.37, 34.86], [2.94, 6.87, 32.6], [3.49, 5.34, 30.44], [-0.22, 2.44, 41.48], [0.31, 0.96, 39.33], [-0.22, 2.43, 37.09], [0.3, 0.97, 34.87], [-0.19, 2.44, 32.58], [0.27, 1.12, 30.41], [1.86, 9.79, 41.48], [2.39, 8.31, 39.33], [1.86, 9.79, 37.09], [2.39, 8.32, 34.86], [1.87, 9.77, 32.58], [2.39, 8.33, 30.36], [1.34, 4.64, 41.48], [1.87, 3.17, 39.33], [1.34, 4.64, 37.09], [1.86, 3.16, 34.86], [1.35, 4.62, 32.59], [1.9, 3.18, 30.25], [-1.25, 5.38, 41.48], [-0.73, 3.9, 39.33], [-1.26, 5.38, 37.09], [-0.74, 3.91, 34.86], [-1.28, 5.37, 32.63], [-0.79, 4.05, 30.39], [-3.85, 6.11, 41.48], [1.35, 11.26, 39.33], [-3.86, 6.11, 37.09], [1.34, 11.25, 34.86], [-3.86, 6.1, 32.64], [1.28, 11.3, 30.4], [0.3, 7.58, 41.48], [0.83, 6.11, 39.33], [0.3, 7.58, 37.09], [0.83, 6.1, 34.86], [0.31, 7.56, 32.65], [0.88, 6.06, 30.55], [-2.29, 8.32, 41.48], [-1.77, 6.84, 39.33], [-2.3, 8.32, 37.09], [-1.78, 6.84, 34.87], [-2.31, 8.31, 32.63], [-1.86, 6.88, 30.46], [-0.73, 10.52, 41.48], [-0.21, 9.05, 39.33], [-0.74, 10.52, 37.09], [-0.21, 9.05, 34.87], [-0.75, 10.51, 32.6], [-0.24, 8.92, 30.46]], "relaxed_positions_A": [[2.34, 3.33, 6.73], [-0.0, 1.53, 6.7], [-2.34, 6.57, 6.52], [0.0, 0.03, 9.06], [2.34, 4.99, 9.09], [-0.0, 3.33, 9.06], [2.34, 3.31, 11.46], [0.0, 1.65, 11.46], [-2.34, 6.62, 11.46], [-4.68, 6.62, 13.79], [2.34, 4.96, 13.79], [0.0, 3.31, 13.79], [-2.34, 9.93, 16.13], [0.0, 1.65, 16.13], [-2.34, 6.62, 16.13], [-4.68, 6.62, 18.47], [2.34, 4.96, 18.47], [0.0, 3.31, 18.47], [2.34, 3.31, 20.81], [0.0, 1.65, 20.81], [-2.34, 6.62, 20.81], [-4.68, 6.62, 23.15], [2.34, 4.96, 23.15], [0.0, 3.31, 23.15], [2.33, 3.34, 25.52], [0.0, 1.63, 25.45], [-2.29, 6.61, 25.49], [0.07, 13.12, 27.77], [2.2, 5.02, 27.9], [0.05, 3.05, 27.9], [-2.34, 3.33, 6.73], [-0.0, 8.14, 6.7], [2.34, 6.57, 6.52], [0.0, 6.65, 9.06], [-2.34, 4.99, 9.09], [-0.0, 9.95, 9.06], [2.34, 9.93, 11.46], [0.0, 8.27, 11.46], [2.34, 6.62, 11.46], [0.0, 6.62, 13.79], [-2.34, 4.96, 13.79], [0.0, 9.93, 13.79], [2.34, 9.93, 16.13], [0.0, 8.27, 16.13], [2.34, 6.62, 16.13], [0.0, 6.62, 18.47], [-2.34, 4.96, 18.47], [0.0, 9.93, 18.47], [2.34, 9.93, 20.81], [0.0, 8.27, 20.81], [2.34, 6.62, 20.81], [0.0, 6.62, 23.15], [-2.34, 4.96, 23.15], [0.0, 9.93, 23.15], [-2.31, 3.34, 25.53], [0.01, 8.33, 25.42], [2.31, 6.61, 25.51], [0.01, 6.88, 27.86], [-2.13, 5.02, 27.88], [-0.01, 10.04, 27.88], [2.87, 6.83, 41.43], [3.39, 5.36, 39.28], [2.87, 6.83, 37.04], [3.39, 5.36, 34.8], [2.89, 6.84, 32.55], [3.43, 5.32, 30.38], [-0.25, 2.42, 41.43], [0.27, 0.94, 39.28], [-0.25, 2.42, 37.04], [0.27, 0.94, 34.8], [-0.23, 2.43, 32.55], [0.25, 1.1, 30.39], [1.83, 9.77, 41.43], [2.35, 8.3, 39.28], [1.83, 9.77, 37.04], [2.35, 8.31, 34.79], [1.83, 9.76, 32.53], [2.35, 8.29, 30.32], [1.31, 4.62, 41.43], [1.83, 3.15, 39.28], [1.31, 4.62, 37.04], [1.83, 3.15, 34.8], [1.3, 4.62, 32.55], [1.86, 3.2, 30.21], [-1.29, 5.36, 41.43], [-0.77, 3.89, 39.28], [-1.29, 5.36, 37.04], [-0.77, 3.9, 34.8], [-1.32, 5.37, 32.58], [-0.84, 3.96, 30.34], [-3.89, 6.1, 41.43], [1.31, 11.24, 39.28], [-3.89, 6.09, 37.04], [1.31, 11.24, 34.8], [-3.89, 6.09, 32.57], [1.24, 11.25, 30.33], [0.27, 7.57, 41.43], [0.79, 6.09, 39.28], [0.27, 7.56, 37.04], [0.79, 6.1, 34.8], [0.27, 7.56, 32.59], [0.83, 6.04, 30.47], [-2.33, 8.3, 41.43], [-1.81, 6.83, 39.28], [-2.33, 8.3, 37.04], [-1.81, 6.83, 34.8], [-2.33, 8.3, 32.58], [-1.85, 6.83, 30.39], [-0.77, 10.51, 41.43], [-0.25, 9.03, 39.28], [-0.77, 10.51, 37.04], [-0.25, 9.04, 34.8], [-0.78, 10.49, 32.56], [-0.25, 8.96, 30.39]], "largest_force_eV_per_A": 0.075}, "notes_on_the_results": {"known_limit": "Against measurements of liquid metals on crystals with a gap, this method's works of separation did worse than predicting no change. They are those of ideal, clean faces, and can be many times the measured ones, above all on diamond, SiC and nitrides. Where our DFT code holds a lanthanide's 4f shell in the core, it uses pslibrary's PAW files with an added f projector. That projector was set by agreement with VASP, so a repeat in VASP isn't wholly independent. ", "warnings": ["Alone, the slab of ErAuSn has states deep in its gap, as a face that isn't fully reconstructed does. Its bare levels, the dipole and the work may therefore be far from a real surface's, and so may the line-up where the crystals hardly bond.", "r²SCAN all but closes ErAuSn's gap, so its edges are less sure.", "The Fermi level has reached r²SCAN's own conduction band, whose carriers hold it back, so the barriers are less sure. The edges are read just behind the relaxed atoms.", "A negative barrier's size isn't reliable, since the edges were corrected after the charge had settled, and the k-mesh misses the band's extremum. It means that there is little or no barrier, and that the other is about the gap."]}, "run_times": ["structure search with the learned potential PET-MAD and D3 (114 atoms): 102 s on 16 vCPUs (AMD EPYC).", "r²SCAN+rVV10 potentials and edges of a bulk crystal in our DFT code (3 atoms): 11 s on 16 vCPUs (AMD EPYC).", "HSE06 band edges of a bulk crystal in our DFT code (3 atoms): 78 s on 16 vCPUs (Intel Xeon).", "r²SCAN+rVV10 relaxation of a slab in our DFT code, 3 runs (54 to 114 atoms): 47 to 314 s each on 16 vCPUs (AMD EPYC).", "r²SCAN+rVV10 single point of a slab in our DFT code, 3 runs (54 to 114 atoms): 62 to 265 s each on 16 vCPUs (AMD EPYC)."]}